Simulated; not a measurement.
{"material": "Pmc2₁ AlInN₂(010) [wurtzite (10-10)] on R-3 NaBiO₃(0001)", "family": "junctions of semiconductors and insulators", "design": {"substrate": "NaBiO3", "film": "AlInN2", "fit": 1}, "method": "One abrupt interface between two stoichiometric slabs in vacuum, at 0 K, with the film strained to the substrate. Indices are on the axes of each space group's standard setting. Each crystal was relaxed beforehand in r²SCAN+rVV10 in VASP. The learned potential PET-MAD ranked its faces and endings, and with D3 chose the arrangement, and but for magnetic metals and some other magnets set the film's thinning and inner displacements and each slab's far face, which DFT holds as they are. r²SCAN+rVV10 in our DFT code (PAW, 480 eV, dipole correction) relaxed up to 6 Å on each side of the interface, and the same atoms of each slab alone, for up to three pairs of endings. The values are those of the pair with the highest work of separation less the cost of its two cuts, which is the potential's less what the bare slabs gain in DFT. Band edges are those of the unstrained bulk crystals in HSE06, plus any spin–orbit shift from r²SCAN in VASP, lined up by the atoms' potentials in each slab's middle, and followed to the interface along any field there.", "check_against_measurements": {"summary": "The valence offsets were compared with published measurements on 103 pairs, whatever face was measured, and the conduction offsets on 40, many of them derived from measured gaps. They were 0.91 and 0.93 eV off (root mean square). Half of the valence offsets were within 0.38 eV, but 19 missed by over 1 eV, and the worst by 3.9 eV. Sorted afterwards, those with a face that is said to be made neutral by a partly filled plane, or with a warning of a field, did no better than predicting no change, and those with a gap of over 6 eV were about 1.2 eV off. The work and the dipole are unchecked. About a fifth of the library was added after this comparison: most of its magnets, ordered alloys and semimetals, every crystal of over 24 atoms, and those with Pr, Nd or a noble gas.", "properties": {"valence offset": {"bar": "missed, with a mean error in a change of 0.92 eV, against a bar of 0.35 and 1.76 for predicting no change", "least_change_taken_as_resolved": "0.95 eV"}, "conduction offset": {"bar": "missed, with a mean error in a change of 0.70 eV, against a bar of 0.35 and 1.42 for predicting no change", "least_change_taken_as_resolved": "0.95 eV"}}}, "known_limit": "Our DFT code often warns that a k-mesh, which is shifted off Γ, lacks the crystal's symmetry. For 107 bulk crystals with that warning, the HSE06 gaps were within 0.1 eV of VASP's. Its effect on the slabs is untested.", "warnings": ["Under this face, AlInN₂'s ordered cell has planes with unlike shares of In and Al, where a random alloy's are alike. So its bare levels and the values belong to this ordering and ending, and needn't be the alloy's.", "AlInN₂ is a small ordered cell, which stands for a crystal whose mixed atoms are usually disordered. Its gap and band edges may differ from a random one's by a few tenths of an eV.", "Nothing tests how far the two crystals would react in time, or whether this interface could be grown. Other faces, endings or oxygen contents can give very different values."], "caution": "Some of these results are doubtful; see the notes after them.", "substrate": {"formula": "NaBiO3", "space_group": "R-3", "lattice_lengths_A": [5.579, 5.579, 15.631], "face": "(0001)", "cells_in_the_ending": 1, "outer_planes_before_relaxing": "Na, O₃ at 1.0 Å, Bi at 2.0 Å, Bi at 2.4 Å", "on_the_relaxed_bare_face": "each element's outermost atom lies at a depth of 0.0 Å for Na, 0.7 Å for O and 1.8 Å for Bi", "hse06_gap_eV": 2.64, "r2scan_rvv10_gap_without_spin_orbit_coupling_eV": 1.68, "spin_orbit_coupling_included": true, "bare_ionisation_energy_eV": 6.86, "bare_electron_affinity_eV": 4.23}, "film": {"formula": "AlInN2", "space_group": "Pmc2_1", "lattice_lengths_A": [3.288, 5.762, 5.368], "face": "(010)", "cells_in_the_ending": 1, "outer_planes_before_relaxing": "InN, AlN at 1.0 Å, AlN at 2.7 Å", "on_the_relaxed_bare_face": "each element's outermost atom lies at a depth of 0.0 Å for N, 0.2 Å for In and 0.8 Å for Al", "note": "The lattice lengths are the unstrained crystal's, and the bare levels the strained film's.", "hse06_gap_eV": 2.51, "r2scan_rvv10_gap_without_spin_orbit_coupling_eV": 1.75, "spin_orbit_coupling_included": true, "bare_ionisation_energy_eV": 6.2, "bare_electron_affinity_eV": 3.69}, "fit": "3 cells of AlInN₂(010) on 2 of NaBiO₃(0001), with [001] along [1-210], in 53.9 Å² and 176 atoms; the film is strained by +3.9% and −2.0% in the plane and −0.3% along its normal", "values": {"valence_offset_eV": 1.88, "conduction_offset_eV": 1.76, "work_of_separation_J_per_m2": 1.05, "shortest_distance_across_A": 2.11, "interface_dipole_eV": 1.22, "alignment": "staggered (type II), with the lower conduction edge in NaBiO₃ and the higher valence edge in AlInN₂"}, "standard_errors": {"valence_offset_eV": 0.2, "conduction_offset_eV": 0.2, "interface_dipole_eV": 0.2}, "definitions": {"valence_offset_eV": "The film's valence edge less the substrate's.", "conduction_offset_eV": "The film's conduction edge less the substrate's.", "work_of_separation_J_per_m2": "The energy to part the interface into two relaxed slabs, with the film still strained.", "shortest_distance_across_A": "The shortest distance between an atom of the substrate and one of the film.", "interface_dipole_eV": "How far joining raises the film's levels against the substrate's, from where a common vacuum level puts them.", "standard_errors": "Rough allowances for tied endings, a field in a slab, charge in r²SCAN's bands or a semimetal's gap on the k-mesh. They aren't statistical, and leave out the method's own error."}, "search": ["the learned potential PET-MAD, with D3's dispersion, relaxed 32 placings, and has a work of separation of 1.10 J/m² for this one", "NaBiO₃ ends, before relaxing and in one cell of its face, in Na, O₃ at 1.0 Å, Bi at 2.0 Å, Bi at 2.4 Å", "AlInN₂ ends, before relaxing and in one cell of its face, in InN, AlN at 1.0 Å, AlN at 2.7 Å", "AlInN₂'s indices are on its ordered cell's axes, and its (010) is the (10-10) face of its parent wurtzite"], "other_endings": [], "bonding": "shortest distance across 2.11 Å (In–O, the film's atom first); contacts within 1.17 times their covalent radii and 0.7 Å of both atoms' shortest: In–O 5.6 per nm² at 2.11–2.17 Å, N–Na 1.9 per nm² at 2.35 Å, N–Bi 1.9 per nm² at 2.39 Å", "structure": {"cell_A": [[5.579, 0.0, 0.0], [0.0, 9.663, 0.0], [0.0, 0.0, 56.0]], "symbols": "Na O O O Bi Bi O O O Na Na O O O Bi Bi O O O Na Na O O O Bi Bi O O O Na Na O O O Bi Bi O O O Na Na O O O Bi Bi O O O Na Na O O O Bi Bi O O O Na Na O O O Bi Bi O O O Na Na O O O Bi Bi O O O Na In N Al N N Al N In In N Al N N Al N In In N Al N N Al N In In N Al N N Al N In In N Al N N Al N In In N Al N N Al N In In N Al N N Al N In In N Al N N Al N In In N Al N N Al N In In N Al N N Al N In In N Al N N Al N In In N Al N N Al N In", "substrate_atoms": 80, "positions_from_the_learned_potential_A": [[2.79, 4.83, 7.15], [3.81, 2.98, 7.88], [1.09, 1.81, 7.88], [3.47, 0.04, 7.88], [0.0, 3.22, 8.98], [2.79, 1.61, 9.15], [4.57, 1.85, 10.25], [1.69, 3.04, 10.25], [4.9, 4.78, 10.25], [5.58, 9.66, 11.27], [5.58, 3.22, 12.14], [0.97, 1.36, 13.13], [3.92, 0.16, 13.13], [3.48, 3.31, 13.13], [2.79, 1.61, 14.14], [0.0, 0.0, 14.5], [1.82, 0.25, 15.51], [4.45, 1.45, 15.51], [2.1, 3.13, 15.51], [0.0, 3.22, 16.5], [2.79, 1.61, 17.35], [0.97, 4.58, 18.34], [3.92, 3.38, 18.34], [0.69, 1.7, 18.34], [0.0, 0.0, 19.36], [0.0, 3.22, 19.71], [1.82, 3.47, 20.72], [4.45, 4.67, 20.72], [4.89, 1.52, 20.72], [2.8, 1.61, 21.52], [2.78, 4.86, 22.36], [3.79, 3.12, 23.55], [1.05, 1.76, 23.65], [3.5, 0.05, 23.46], [0.0, 3.28, 24.73], [2.86, 1.61, 24.71], [4.54, 1.87, 25.89], [1.85, 3.02, 25.94], [4.71, 4.62, 26.1], [0.08, 0.04, 25.84], [5.58, 9.66, 7.15], [1.02, 7.81, 7.88], [3.88, 6.64, 7.88], [0.68, 4.87, 7.88], [2.79, 8.05, 8.98], [0.0, 6.44, 9.15], [1.78, 6.68, 10.25], [4.48, 7.87, 10.25], [2.11, 9.61, 10.25], [2.79, 4.83, 11.27], [2.79, 8.05, 12.14], [3.76, 6.19, 13.13], [1.13, 5.0, 13.13], [0.69, 8.14, 13.13], [5.58, 6.44, 14.14], [2.79, 4.83, 14.5], [4.61, 5.08, 15.51], [1.66, 6.28, 15.51], [4.89, 7.96, 15.51], [2.79, 8.05, 16.5], [5.58, 6.44, 17.35], [3.76, 9.41, 18.34], [1.13, 8.22, 18.34], [3.48, 6.53, 18.34], [2.79, 4.83, 19.36], [2.79, 8.05, 19.71], [4.61, 8.31, 20.72], [1.66, 9.5, 20.72], [2.1, 6.35, 20.72], [5.55, 6.43, 21.89], [0.04, 9.65, 22.48], [0.85, 7.91, 24.03], [3.94, 6.45, 23.77], [0.83, 5.01, 23.95], [2.85, 8.0, 24.53], [0.01, 6.45, 25.61], [2.09, 6.59, 26.04], [4.31, 8.03, 26.03], [2.27, 0.0, 25.93], [2.84, 4.81, 24.97], [4.86, 9.66, 48.65], [2.83, 9.65, 48.85], [2.3, 1.6, 48.06], [0.38, 1.6, 47.82], [3.2, 1.6, 46.31], [5.1, 1.6, 46.08], [0.11, 9.66, 45.26], [2.33, 9.66, 45.21], [5.1, 9.66, 43.19], [2.88, 9.65, 43.11], [2.32, 1.6, 42.24], [0.4, 1.61, 42.08], [3.19, 1.61, 40.56], [5.11, 1.6, 40.4], [0.09, 9.65, 39.53], [2.31, 9.66, 39.46], [5.1, 9.66, 37.44], [2.88, 9.65, 37.37], [2.32, 1.6, 36.5], [0.4, 1.61, 36.34], [3.19, 1.61, 34.82], [5.11, 1.6, 34.66], [0.09, 9.65, 33.79], [2.31, 9.66, 33.71], [5.11, 9.64, 31.7], [2.9, 9.66, 31.65], [2.33, 1.61, 30.78], [0.42, 1.6, 30.67], [3.22, 1.6, 29.09], [5.14, 1.56, 28.92], [0.18, 9.65, 28.18], [2.28, 9.65, 28.09], [4.86, 3.21, 48.65], [2.83, 3.21, 48.85], [2.3, 4.82, 48.06], [0.38, 4.82, 47.82], [3.2, 4.83, 46.31], [5.1, 4.83, 46.08], [0.11, 3.21, 45.26], [2.33, 3.21, 45.21], [5.1, 3.22, 43.19], [2.88, 3.21, 43.11], [2.32, 4.82, 42.24], [0.4, 4.83, 42.08], [3.19, 4.83, 40.56], [5.11, 4.82, 40.4], [0.09, 3.21, 39.53], [2.31, 3.22, 39.46], [5.1, 3.22, 37.44], [2.88, 3.21, 37.37], [2.32, 4.82, 36.5], [0.4, 4.83, 36.34], [3.19, 4.83, 34.82], [5.11, 4.82, 34.66], [0.09, 3.21, 33.79], [2.31, 3.22, 33.71], [5.12, 3.23, 31.68], [2.9, 3.22, 31.64], [2.32, 4.82, 30.77], [0.41, 4.87, 30.59], [3.2, 4.83, 29.06], [5.11, 4.84, 28.84], [0.19, 3.2, 28.32], [2.27, 3.19, 28.06], [4.86, 6.44, 48.65], [2.83, 6.43, 48.85], [2.3, 8.04, 48.06], [0.38, 8.05, 47.82], [3.2, 8.05, 46.31], [5.1, 8.05, 46.08], [0.11, 6.44, 45.26], [2.33, 6.43, 45.21], [5.1, 6.44, 43.19], [2.88, 6.43, 43.11], [2.32, 8.05, 42.24], [0.4, 8.05, 42.08], [3.19, 8.05, 40.56], [5.11, 8.04, 40.4], [0.09, 6.43, 39.53], [2.31, 6.44, 39.46], [5.1, 6.44, 37.44], [2.88, 6.43, 37.37], [2.32, 8.05, 36.5], [0.4, 8.05, 36.34], [3.19, 8.05, 34.82], [5.11, 8.04, 34.66], [0.09, 6.43, 33.79], [2.31, 6.44, 33.71], [5.1, 6.44, 31.71], [2.9, 6.43, 31.64], [2.33, 8.05, 30.8], [0.42, 8.01, 30.62], [3.23, 8.05, 29.12], [5.13, 8.07, 28.87], [0.12, 6.45, 28.01], [2.27, 6.47, 28.14]], "relaxed_positions_A": [[2.79, 4.83, 7.15], [3.81, 2.98, 7.88], [1.09, 1.81, 7.88], [3.47, 0.04, 7.88], [0.0, 3.22, 8.98], [2.79, 1.61, 9.15], [4.57, 1.85, 10.25], [1.69, 3.04, 10.25], [4.9, 4.78, 10.25], [5.58, 9.66, 11.27], [5.58, 3.22, 12.14], [0.97, 1.36, 13.13], [3.92, 0.16, 13.13], [3.48, 3.31, 13.13], [2.79, 1.61, 14.14], [0.0, 0.0, 14.5], [1.82, 0.25, 15.51], [4.45, 1.45, 15.51], [2.1, 3.13, 15.51], [0.0, 3.22, 16.5], [2.79, 1.61, 17.35], [0.97, 4.58, 18.34], [3.92, 3.38, 18.34], [0.69, 1.7, 18.34], [0.0, 0.0, 19.36], [0.0, 3.22, 19.71], [1.82, 3.47, 20.72], [4.45, 4.67, 20.72], [4.89, 1.52, 20.72], [2.8, 1.61, 21.58], [2.77, 4.87, 22.39], [3.8, 3.11, 23.55], [1.07, 1.75, 23.65], [3.51, 0.04, 23.45], [0.02, 3.27, 24.71], [2.87, 1.6, 24.72], [4.57, 1.87, 25.88], [1.86, 3.01, 25.94], [4.75, 4.6, 26.1], [0.09, 0.04, 25.83], [5.58, 9.66, 7.15], [1.02, 7.81, 7.88], [3.88, 6.64, 7.88], [0.68, 4.87, 7.88], [2.79, 8.05, 8.98], [0.0, 6.44, 9.15], [1.78, 6.68, 10.25], [4.48, 7.87, 10.25], [2.11, 9.61, 10.25], [2.79, 4.83, 11.27], [2.79, 8.05, 12.14], [3.76, 6.19, 13.13], [1.13, 5.0, 13.13], [0.69, 8.14, 13.13], [5.58, 6.44, 14.14], [2.79, 4.83, 14.5], [4.61, 5.08, 15.51], [1.66, 6.28, 15.51], [4.89, 7.96, 15.51], [2.79, 8.05, 16.5], [5.58, 6.44, 17.35], [3.76, 9.41, 18.34], [1.13, 8.22, 18.34], [3.48, 6.53, 18.34], [2.79, 4.83, 19.36], [2.79, 8.05, 19.71], [4.61, 8.31, 20.72], [1.66, 9.5, 20.72], [2.1, 6.35, 20.72], [5.55, 6.43, 21.98], [0.05, 9.62, 22.51], [0.86, 7.9, 24.02], [3.93, 6.45, 23.76], [0.84, 5.0, 23.94], [2.85, 7.99, 24.54], [0.01, 6.45, 25.63], [2.11, 6.58, 26.05], [4.32, 8.04, 26.01], [2.28, -0.0, 25.93], [2.85, 4.8, 25.0], [4.85, 9.66, 48.67], [2.82, 9.66, 48.87], [2.29, 1.61, 48.09], [0.37, 1.61, 47.84], [3.19, 1.61, 46.33], [5.09, 1.61, 46.1], [0.1, 9.66, 45.28], [2.32, 9.66, 45.23], [5.09, 9.66, 43.21], [2.88, 9.66, 43.13], [2.31, 1.61, 42.26], [0.39, 1.62, 42.1], [3.18, 1.62, 40.58], [5.1, 1.61, 40.43], [0.09, 9.66, 39.55], [2.3, 9.67, 39.48], [5.09, 9.66, 37.46], [2.88, 9.66, 37.39], [2.31, 1.61, 36.52], [0.39, 1.62, 36.36], [3.18, 1.62, 34.84], [5.1, 1.61, 34.68], [0.09, 9.66, 33.81], [2.3, 9.67, 33.74], [5.1, 9.64, 31.72], [2.89, 9.67, 31.66], [2.32, 1.61, 30.79], [0.41, 1.61, 30.67], [3.21, 1.61, 29.1], [5.12, 1.57, 28.92], [0.16, 9.66, 28.18], [2.26, 9.66, 28.1], [4.85, 3.22, 48.67], [2.82, 3.22, 48.87], [2.29, 4.83, 48.09], [0.37, 4.83, 47.84], [3.19, 4.83, 46.33], [5.09, 4.83, 46.1], [0.1, 3.22, 45.28], [2.32, 3.22, 45.23], [5.09, 3.22, 43.21], [2.88, 3.22, 43.13], [2.31, 4.83, 42.26], [0.39, 4.84, 42.1], [3.18, 4.84, 40.58], [5.1, 4.83, 40.43], [0.09, 3.22, 39.55], [2.3, 3.22, 39.48], [5.09, 3.22, 37.46], [2.88, 3.22, 37.39], [2.31, 4.83, 36.52], [0.39, 4.84, 36.36], [3.18, 4.84, 34.84], [5.1, 4.83, 34.68], [0.09, 3.22, 33.81], [2.3, 3.22, 33.74], [5.1, 3.24, 31.7], [2.89, 3.23, 31.65], [2.31, 4.83, 30.78], [0.4, 4.87, 30.6], [3.19, 4.83, 29.08], [5.09, 4.84, 28.86], [0.17, 3.21, 28.34], [2.25, 3.2, 28.07], [4.85, 6.44, 48.67], [2.82, 6.44, 48.87], [2.29, 8.05, 48.09], [0.37, 8.05, 47.84], [3.19, 8.05, 46.33], [5.09, 8.05, 46.1], [0.1, 6.44, 45.28], [2.32, 6.44, 45.23], [5.09, 6.44, 43.21], [2.88, 6.44, 43.13], [2.31, 8.05, 42.26], [0.39, 8.06, 42.1], [3.18, 8.06, 40.58], [5.1, 8.05, 40.43], [0.09, 6.44, 39.55], [2.3, 6.44, 39.48], [5.09, 6.44, 37.46], [2.88, 6.44, 37.39], [2.31, 8.05, 36.52], [0.39, 8.06, 36.36], [3.18, 8.06, 34.84], [5.1, 8.05, 34.68], [0.09, 6.44, 33.81], [2.3, 6.44, 33.74], [5.09, 6.44, 31.73], [2.89, 6.44, 31.66], [2.32, 8.06, 30.81], [0.41, 8.02, 30.62], [3.22, 8.07, 29.14], [5.12, 8.08, 28.89], [0.11, 6.46, 28.02], [2.27, 6.48, 28.16]], "largest_force_eV_per_A": 0.021}, "notes_on_the_results": {"warnings": ["The slab of NaBiO₃ carries a field, by which its levels are put 0.18 eV lower at the interface than in its middle. The values are less sure for that.", "In r²SCAN's narrower gaps the two crystals' bands overlap, so charge that passes between them may make the offsets too small.", "The joined cell has rearranged, moving an atom of Na in NaBiO₃ by 1.9 Å, and another search could end elsewhere."]}, "run_times": ["structure search with the learned potential PET-MAD and D3 (176 atoms): 290 s on 16 vCPUs (Intel Xeon).", "r²SCAN+rVV10 potentials and edges of a bulk crystal in our DFT code, 2 runs (8 to 10 atoms): 5 to 9 s each on 16 vCPUs (AMD EPYC).", "HSE06 band edges of a bulk crystal in our DFT code, 2 runs (8 to 10 atoms): 9 s each on 16 vCPUs (AMD EPYC).", "r²SCAN+rVV10 relaxation of a slab in our DFT code, 3 runs (80 to 176 atoms): 42 to 339 s each on 16 vCPUs (AMD EPYC).", "r²SCAN+rVV10 single point of a slab in our DFT code, 3 runs (80 to 176 atoms): 16 to 148 s each on 16 vCPUs (AMD EPYC)."]}